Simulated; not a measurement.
{"series": "Mo at the grain boundaries of Cu (fcc)", "what_changes": "the boundary", "about": "These values are gathered from the members' own records, and the series may have further members that aren't given here. A pair of members is compared in the methods that have both. The methods disagree on it if two put it in opposite orders, each by more than any stated margin, and it's otherwise too close to tell if one is within that margin. Signs are counted likewise. A percentage is null where the mean size is within the margin. Agreement between methods doesn't show that they're right.", "quantities": [{"quantity": "segregation energy, in eV: the guest's lowest form at the boundary less its lowest in the bulk, so negative where it's bound", "methods_and_checks": ["r²SCAN relaxations, from a learned potential's search, with the other methods as single points on those structures, scaled to their own lattices. They're at 0 K, with one guest in a small periodic cell. In our tests on 14 cases in metals, twice the area moved the lowest segregation energy by 0.04 eV on average (6% of the mean size, and at most 0.20 eV), and the change in the work of separation by 0.05 eV on average (5% of the mean size, and at most 0.39 eV). Harder searches on other potentials found a form over 0.05 eV lower, in the bulk or at the boundary, in none of 40 random cases, and on the faces in 1 of 40. This sort missed its lab check, of segregation energies in metals. Differences between guests' enthalpies in one metal were off by 0.43 eV, or 139% of their measured size. The median of three of our higher-energy boundaries stood for a polycrystal. Ours is the lowest site's energy at 0 K, while a measurement is made hot, and averages over many sites."], "members": [{"member": "Σ3 (111)[1-10] symmetric tilt boundary", "r²SCAN": -0.02, "PBEsol": -0.02, "RPBE": -0.03}, {"member": "Σ11 (113)[1-10] symmetric tilt boundary", "r²SCAN": -0.19, "PBEsol": -0.2, "RPBE": -0.12}, {"member": "Σ3 (112)[1-10] symmetric tilt boundary", "r²SCAN": -0.22, "PBEsol": -0.22, "RPBE": -0.15}, {"member": "Σ27 (115)[1-10] symmetric tilt boundary", "r²SCAN": -0.46, "PBEsol": -0.45, "RPBE": -0.3}, {"member": "Σ9 (221)[1-10] symmetric tilt boundary", "note": "In RPBE, at the boundary, there's no value. Another form or spin state lies over 0.05 eV below r²SCAN's lowest there, in that method.", "r²SCAN": -0.2, "PBEsol": -0.2}, {"member": "Σ5 (310)[001] symmetric tilt boundary", "r²SCAN": -0.82, "PBEsol": -0.78, "RPBE": -0.54}, {"member": "Σ5 (210)[001] symmetric tilt boundary", "r²SCAN": -0.39, "PBEsol": -0.36, "RPBE": -0.2}], "agreement": {"margin": 0.05, "all methods": {"on_each_member's_sign": {"agree": 6, "disagree": 0, "too_close_to_tell": 1}, "on_each_pair's_order": {"agree": 17, "disagree": 0, "too_close_to_tell": 4}}, "PBEsol against r²SCAN": {"on_each_member's_sign": {"agree": 6, "disagree": 0, "too_close_to_tell": 1}, "on_each_pair's_order": {"agree": 18, "disagree": 0, "too_close_to_tell": 3}, "mean_difference": 0.01, "mean_absolute_difference_as_percent_of_the_mean_size": 3.9, "mean_absolute_difference_in_changes_between_members_as_percent_of_their_mean_size": 7.0}, "RPBE against r²SCAN": {"on_each_member's_sign": {"agree": 5, "disagree": 0, "too_close_to_tell": 1}, "on_each_pair's_order": {"agree": 13, "disagree": 0, "too_close_to_tell": 2}, "mean_difference": 0.127, "mean_absolute_difference_as_percent_of_the_mean_size": 37.1, "mean_absolute_difference_in_changes_between_members_as_percent_of_their_mean_size": 38.2}}}, {"quantity": "change in the ideal work of separation, in eV for each guest, when the boundary is parted into two free faces, with the guest in its lowest form on or just under either face", "methods_and_checks": ["r²SCAN relaxations, from a learned potential's search, with the other methods as single points on those structures, scaled to their own lattices. They're at 0 K, with one guest in a small periodic cell. In our tests on 14 cases in metals, twice the area moved the lowest segregation energy by 0.04 eV on average (6% of the mean size, and at most 0.20 eV), and the change in the work of separation by 0.05 eV on average (5% of the mean size, and at most 0.39 eV). Harder searches on other potentials found a form over 0.05 eV lower, in the bulk or at the boundary, in none of 40 random cases, and on the faces in 1 of 40. This sort passed its lab check, of the sign of a guest's effect on cohesion in metals. Most of those measurements are loose, and the size of the change is unchecked."], "members": [{"member": "Σ3 (111)[1-10] symmetric tilt boundary", "r²SCAN": 0.03, "PBEsol": 0.03, "RPBE": 0.04}, {"member": "Σ11 (113)[1-10] symmetric tilt boundary", "r²SCAN": -0.02, "PBEsol": -0.01, "RPBE": -0.08}, {"member": "Σ3 (112)[1-10] symmetric tilt boundary", "r²SCAN": 0.14, "PBEsol": 0.15, "RPBE": 0.09}, {"member": "Σ27 (115)[1-10] symmetric tilt boundary", "r²SCAN": 0.28, "PBEsol": 0.25, "RPBE": 0.12}, {"member": "Σ9 (221)[1-10] symmetric tilt boundary", "note": "In RPBE, at the boundary, there's no value. Another form or spin state lies over 0.05 eV below r²SCAN's lowest there, in that method.", "r²SCAN": 0.01, "PBEsol": 0.02}, {"member": "Σ5 (310)[001] symmetric tilt boundary", "r²SCAN": 0.43, "PBEsol": 0.4, "RPBE": 0.18}, {"member": "Σ5 (210)[001] symmetric tilt boundary", "r²SCAN": -0.04, "PBEsol": -0.06, "RPBE": -0.18}], "agreement": {"margin": 0.05, "all methods": {"on_each_member's_sign": {"agree": 3, "disagree": 0, "too_close_to_tell": 4}, "on_each_pair's_order": {"agree": 14, "disagree": 0, "too_close_to_tell": 7}}, "PBEsol against r²SCAN": {"on_each_member's_sign": {"agree": 3, "disagree": 0, "too_close_to_tell": 4}, "on_each_pair's_order": {"agree": 16, "disagree": 0, "too_close_to_tell": 5}, "mean_difference": -0.00714, "mean_absolute_difference_as_percent_of_the_mean_size": 11.6, "mean_absolute_difference_in_changes_between_members_as_percent_of_their_mean_size": 10.7}, "RPBE against r²SCAN": {"on_each_member's_sign": {"agree": 3, "disagree": 0, "too_close_to_tell": 3}, "on_each_pair's_order": {"agree": 11, "disagree": 0, "too_close_to_tell": 4}, "mean_difference": -0.108, "mean_absolute_difference_as_percent_of_the_mean_size": 71.3, "mean_absolute_difference_in_changes_between_members_as_percent_of_their_mean_size": 50.9}}}]}